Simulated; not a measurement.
{"film": "amorphous In–Zn oxide (In:Zn = 2:1)", "defect": "an added H₂ molecule", "series": "H₂ molecules in amorphous In–Zn oxide (In:Zn = 2:1), from site to site", "method": "Plane-wave PAW DFT in our DFT code, at the one k-point (¼, ¼, ¼) and at the film's own fixed lattice. r²SCAN found the structures, with the middle of a smooth cutoff at 330 eV in the searches and then at 540 eV. HSE06, DD-PBE0 and HISS are single points at those structures, at 510 eV. DD-PBE0 has 1/ε∞ = 0.246 of exact exchange, by the film's calculated ε∞, and HISS is a double range-separated hybrid. An even number of electrons was relaxed without spin, and then tested for a lower magnetic state in r²SCAN, but in the hybrids only at saddles with a narrow gap. \"HSE06, relaxed\" is no single point, but has each structure converged again in HSE06. At each charge DFT relaxed starting structures about the site, and for a full shell that stayed there a learned potential proposed more. The lowest form at the site was taken, which needn't be the lowest in the cell. Where hops were searched, it then settled, step by step, into any lower minimum that it reaches with its electrons kept, either over less than 0.2 eV or, if that minimum is no hop away, by a way no higher than its lowest hop. Values are for the settled form unless they say otherwise. Only intact H₂ was searched, and a split pair may lie lower. Its turning is treated as a harmonic vibration, which is crude in a wide void. A hop moves an O or H by over 1.5 Å to another site, or changes what an H is bonded to. It keeps any trapped electrons at every minimum and saddle on its way, and in r²SCAN has a barrier back of at least 0.15 eV. Its barrier is r²SCAN's highest saddle over the start, with no zero-point energy or correction for images. Where it has several, those within 0.1 eV of that one were tested too, and some lower ones, as where its prefactor is large. Its rate adds the waiting time over any of them that lengthens the wait by a quarter or more in some method. An untested one may still be the slowest. A rate is along that one way, and counts no time in any minimum but the start. A hop's end may fall further. A single hop may be undone, so these aren't the activation energies of diffusion. Climbing-image nudged elastic bands (NEBs) ran towards the likeliest neighbouring minima. A saddle was sought at each hump, and any that converged was relaxed down both sides, until saddles, or NEBs with no hump, joined the two ends, or a few rounds had run. The lowest hops found are given, with each sort of end in turn. Rates are from harmonic transition-state theory with quantum modes and no thermal expansion, times Skodje and Truhlar's tunnelling factor for a parabolic barrier. A prefactor is one saddle's rate divided by exp(−barrier/kT), so it includes the zero-point energy, which the barrier leaves out. Every method's rate has r²SCAN's prefactor, in which any other mode within 15 cm⁻¹ of zero counts as 15. The modes are the whole cell's, at the lower cutoff. Structures and charges are r²SCAN's. In, Ga and Zn count as bonded to O within 2.65, 2.35 and 2.5 Å, and to H within 2.45, 2.2 and 2.25. A bond to O is broken or made if it passes that by 0.15 Å on both sides. Coordinates are in Å from the O, the vacant site, the H or the middle of two H.", "film's_making": "The film is modelled by 8 cubic, periodic and stoichiometric cells of 168 atoms, with no surface and no hydrogen of their own. A learned potential cooled each from a melt, at 30 K/ps from 1,900 to 700 K, at no pressure. Most compositions were cooled more slowly, but those like this one then tend to crystallise. r²SCAN relaxed the cells to zero pressure, though a cube keeps a shear stress of about 1 GPa, and aged them: it put a vacancy (neutral, and +2) or a proton at each O, or a hydride beside each metal atom, relaxed, undid that and relaxed again, and kept any form that was over 0.04 eV lower with no O–O or metal–metal bond. A wider search can still find lower ones. A sputtered or ALD film isn't made so, and its structure may differ.", "known_errors": "At 34 sites r²SCAN's search was repeated with twice the effort and another seed. Of their 50 lowest barriers, 37 stayed within 0.05 eV. The rest moved by a median of 24%, and three several-fold, mostly as the defect began in another form. At the full cutoff and with opposite finite differences, 12 hops' r²SCAN prefactors moved by 0.08 of a decade (root mean square; 20%), but the harmonic approximation itself wasn't tested. Converged again in cells eight times as large, in r²SCAN at the lower cutoff, 61 barriers moved by 0.10 eV (root mean square; 12% of their mean), and most where the defect rearranges the film widely. Nine more had saddles whose filled level lay over r²SCAN's conduction edge or within 0.3 eV of it, and at least four of those ionised. Even with their electrons kept at the defect, the nine fell by 25% on average (17% in HSE06 at those structures), and two by over 75%. At the same structures, 31 r²SCAN barriers differed in VASP by 0.05 eV (root mean square; 6%). Against the RPA at the same structures, 36 barriers of defects with H were on average 12% lower in r²SCAN, and 7 to 8% in HSE06 and DD-PBE0, while HISS's scattered by 12%. For 24 of bare vacancies, the root mean square difference was 5% in HSE06 and DD-PBE0, 10% in r²SCAN and 14% in HISS.", "lab_check": "We found no measured barrier or rate that is known to be this defect's, so these values are unchecked. Models of films' anneals and transistors' drift that were built on like calculations have missed their tests against measurements.", "cell": {"atoms": "In48 Zn24 O96", "side_Å": 13.08, "film's_density_g/cm³": 6.48}, "site": "cell 8, site 117, an O that was chosen beside its cell's widest void", "charges": [{"charge": "0", "start": {"hydrogen_is": "H₂", "hydrogen": [{"nearest_O_Å": 2.327, "other_H_Å": 0.751, "Bader_charge_e": -0.08}, {"nearest_O_Å": 2.052, "other_H_Å": 0.751, "Bader_charge_e": 0.04}]}, "search": "33 relaxations at neighbouring places, 27 NEBs and 30 saddles", "hops": [{"hop": "from H₂ to one H on metal and a hydroxyl", "saddles_on_the_way": 1, "H_moves_Å": [2.74, 0.92], "film's_change": {"furthest_move": "In by 0.39 Å", "bonds_made": "1 Zn–O"}, "saddle": {"its_unstable_mode_moves_most": "H", "hydrogen": [{"nearest_O_Å": 1.152, "next_O_Å": 2.5, "between_those_O_Å": 3.08, "nearest_O's_metals": "Zn at 2.06 Å (4 O), In at 2.07 Å (5 O), In at 2.21 Å (5 O)", "other_H_Å": 1.046, "Bader_charge_e": 0.43}, {"nearest_O_Å": 2.184, "its_metals": "In at 2.03 Å (4 O)", "other_H_Å": 1.046, "Bader_charge_e": -0.43}], "atoms_within_3.5_Å_of_the_moving_H_xyz": "H 0.00 0.00 0.00; H -0.51 -0.82 -0.40; O 0.75 0.73 0.49; Zn 1.00 -0.68 1.98; In -1.27 0.13 -2.03; In 2.33 0.34 -0.78; O -2.15 1.19 -0.47; O 0.88 0.25 -2.50; In -2.21 0.52 1.47; O -0.88 -0.86 2.53; O 1.49 -2.44 1.41; In 0.85 2.42 1.92; O -1.18 2.20 2.32; O -2.06 -1.78 -2.17", "imaginary_wavenumber_cm⁻¹": 567}, "end": {"hydrogen_is": "one H on metal and a hydroxyl", "hydrogen": [{"nearest_O_Å": 1.0, "next_O_Å": 1.68, "between_those_O_Å": 2.67, "nearest_O's_metals": "In at 2.11 Å (5 O), Zn at 2.17 Å (4 O), In at 2.17 Å (5 O)", "other_H_Å": 2.348, "Bader_charge_e": 0.62}, {"nearest_O_Å": 2.532, "its_metals": "In at 1.88 Å (4 O)", "other_H_Å": 2.348, "Bader_charge_e": -0.45}]}, "end_over_the_start_eV": {"r²SCAN": 0.46, "HSE06": 0.38, "DD-PBE0": 0.39, "HISS": 0.47, "HSE06, relaxed": 0.39}, "barrier_eV": {"r²SCAN": 0.72, "HSE06": 0.68, "DD-PBE0": 0.68, "HISS": 0.74, "HSE06, relaxed": 0.69}, "barrier's_range_across_methods": {"eV": 0.06, "percent_of_their_mean": 9}, "zero-point_change_eV": -0.04, "rates": {"100 °C": {"prefactor_THz": 4.7, "log10_of_the_rate_per_second": {"r²SCAN": 3.0, "HSE06": 3.5, "DD-PBE0": 3.4, "HISS": 2.7, "HSE06, relaxed": 3.4}, "range_in_decades": 0.8, "H's_rate_over_D's": 2.6}, "250 °C": {"prefactor_THz": 2.4, "log10_of_the_rate_per_second": {"r²SCAN": 5.5, "HSE06": 5.9, "DD-PBE0": 5.8, "HISS": 5.3, "HSE06, relaxed": 5.8}, "range_in_decades": 0.6, "H's_rate_over_D's": 2.3}, "400 °C": {"prefactor_THz": 1.6, "log10_of_the_rate_per_second": {"r²SCAN": 6.8, "HSE06": 7.1, "DD-PBE0": 7.1, "HISS": 6.7, "HSE06, relaxed": 7.1}, "range_in_decades": 0.5, "H's_rate_over_D's": 2.1}}}, {"hop": "from H₂ to one H on metal and a hydroxyl", "saddles_on_the_way": 2, "at_the_highest": "a rearrangement on the way", "H_moves_Å": [0.87, 1.22], "film's_change": {"furthest_move": "Zn by 0.56 Å", "move_over_0.5_Å": "1 Zn", "bonds_broken": "1 Zn–O"}, "saddle": {"its_unstable_mode_moves_most": "H", "hydrogen": [{"nearest_O_Å": 2.307, "other_H_Å": 1.377, "Bader_charge_e": -0.51}, {"nearest_O_Å": 1.021, "next_O_Å": 2.42, "between_those_O_Å": 2.92, "nearest_O's_metals": "In at 2.18 Å (5 O), In at 2.22 Å (4 O), In at 2.33 Å (6 O)", "other_H_Å": 1.377, "Bader_charge_e": 0.54}], "atoms_within_3.5_Å_of_the_moving_H_xyz": "H 0.00 0.00 0.00; H -0.64 -0.60 -1.06; O -1.21 -0.49 -1.90; Zn 1.45 0.68 1.76; In -0.49 1.60 -1.80; O 1.27 2.18 0.44; In -1.08 -1.35 1.91; O -0.30 0.46 2.63; O 2.09 -1.13 1.44; In -1.58 1.83 1.56; O -1.42 -2.54 0.17; O -2.73 -0.03 1.16; O -1.62 2.48 -0.38; O 1.50 1.56 -2.45; O 1.10 -2.47 -1.96; In -3.19 -0.94 -0.74; In 2.89 1.68 -0.68; In 2.70 -2.07 -0.46", "imaginary_wavenumber_cm⁻¹": 246}, "end": {"hydrogen_is": "one H on metal and a hydroxyl", "hydrogen": [{"nearest_O_Å": 2.409, "its_metals": "In at 1.84 Å (4 O)", "other_H_Å": 1.768, "Bader_charge_e": -0.43}, {"nearest_O_Å": 0.977, "next_O_Å": 2.25, "between_those_O_Å": 2.87, "nearest_O's_metals": "In at 2.24 Å (5 O), In at 2.24 Å (5 O), In at 2.37 Å (4 O)", "other_H_Å": 1.768, "Bader_charge_e": 0.58}]}, "end_over_the_start_eV": {"r²SCAN": 0.55, "HSE06": 0.47, "DD-PBE0": 0.47, "HISS": 0.49, "HSE06, relaxed": 0.46}, "barrier_eV": {"r²SCAN": 0.77, "HSE06": 0.71, "DD-PBE0": 0.71, "HISS": 0.8, "HSE06, relaxed": 0.71}, "barrier's_range_across_methods": {"eV": 0.1, "percent_of_their_mean": 13}, "zero-point_change_eV": -0.01, "other_saddles_that_slow_it": [{"over_r²SCAN's_highest_eV": {"r²SCAN": -0.14, "HSE06": -0.08, "DD-PBE0": -0.08, "HISS": -0.07}, "imaginary_wavenumber_cm⁻¹": 638, "zero-point_change_eV": -0.05, "prefactor_THz": {"100 °C": 22.0, "250 °C": 12.0, "400 °C": 7.5}}], "rates": {"100 °C": {"prefactor_THz": 22.0, "log10_of_the_rate_per_second": {"r²SCAN": 2.9, "HSE06": 3.8, "DD-PBE0": 3.7, "HISS": 2.5, "HSE06, relaxed": 3.7}, "range_in_decades": 1.3, "H's_rate_over_D's": 1.7}, "250 °C": {"prefactor_THz": 17.0, "log10_of_the_rate_per_second": {"r²SCAN": 5.8, "HSE06": 6.3, "DD-PBE0": 6.3, "HISS": 5.4, "HSE06, relaxed": 6.3}, "range_in_decades": 0.9, "H's_rate_over_D's": 1.7}, "400 °C": {"prefactor_THz": 14.0, "log10_of_the_rate_per_second": {"r²SCAN": 7.3, "HSE06": 7.7, "DD-PBE0": 7.7, "HISS": 6.9, "HSE06, relaxed": 7.7}, "range_in_decades": 0.7, "H's_rate_over_D's": 1.6}}, "notes": ["Its rates, and H's over D's (in r²SCAN), count the other saddle given too, while the barrier and the prefactor beside them are those of r²SCAN's highest alone. A height over it is from single points at both saddles, as the search left them, with spin tested only at a narrow gap. Relaxed HSE06 takes HSE06's."]}, {"hop": "H₂ moves to another place", "saddles_on_the_way": 2, "H_moves_Å": [4.83, 4.52], "film's_change": {"furthest_move": "In by 1.15 Å", "move_over_0.5_Å": "1 In", "bonds_broken": "1 In–O", "bonds_made": "2 In–O"}, "saddle": {"its_unstable_mode_moves_most": "H", "hydrogen": [{"nearest_O_Å": 1.994, "other_H_Å": 0.746, "Bader_charge_e": 0.01}, {"nearest_O_Å": 1.867, "other_H_Å": 0.746, "Bader_charge_e": -0.03}], "atoms_within_3.5_Å_of_the_moving_H_xyz": "H 0.00 0.00 0.00; H -0.44 0.27 0.54; O 1.53 -0.79 -0.71; In -2.17 -1.05 -0.65; O -2.26 -0.02 1.30; O 0.60 2.47 -0.71; In 1.88 1.07 -1.51; O 1.02 -0.28 2.45; O -2.17 0.85 -1.43; In 2.56 -0.69 1.16; O -1.55 -2.85 0.04; O 0.48 0.68 -3.18; In -2.86 1.77 0.44", "imaginary_wavenumber_cm⁻¹": 148}, "end": {"hydrogen_is": "H₂", "hydrogen": [{"nearest_O_Å": 2.45, "other_H_Å": 0.748, "Bader_charge_e": -0.06}, {"nearest_O_Å": 2.395, "other_H_Å": 0.748, "Bader_charge_e": 0.04}]}, "end_over_the_start_eV": {"r²SCAN": 0.28, "HSE06": 0.33, "DD-PBE0": 0.33, "HISS": 0.38, "HSE06, relaxed": 0.32}, "barrier_eV": {"r²SCAN": 0.8, "HSE06": 0.77, "DD-PBE0": 0.78, "HISS": 0.77, "HSE06, relaxed": 0.77}, "barrier's_range_across_methods": {"eV": 0.03, "percent_of_their_mean": 4}, "zero-point_change_eV": 0.03, "rates": {"100 °C": {"prefactor_THz": 1.2, "log10_of_the_rate_per_second": {"r²SCAN": 1.2, "HSE06": 1.6, "DD-PBE0": 1.6, "HISS": 1.6, "HSE06, relaxed": 1.6}, "range_in_decades": 0.4, "H's_rate_over_D's": 1.1}, "250 °C": {"prefactor_THz": 1.5, "log10_of_the_rate_per_second": {"r²SCAN": 4.4, "HSE06": 4.7, "DD-PBE0": 4.7, "HISS": 4.7, "HSE06, relaxed": 4.7}, "range_in_decades": 0.3, "H's_rate_over_D's": 1.2}, "400 °C": {"prefactor_THz": 1.6, "log10_of_the_rate_per_second": {"r²SCAN": 6.2, "HSE06": 6.4, "DD-PBE0": 6.4, "HISS": 6.4, "HSE06, relaxed": 6.4}, "range_in_decades": 0.2, "H's_rate_over_D's": 1.2}}}]}], "note_on_the_runs": "A run of rough relaxations has up to four, with the time of all and the steps of the longest.", "run_times": ["rough r²SCAN relaxations of a search, in our DFT code, 9 runs (170 atoms): 59 to 474 s each on 8 vCPUs (AMD EPYC).", "rough r²SCAN bands, with their saddles and descents, in our DFT code, 27 runs (170 atoms): 84 to 1,469 s each on 8 vCPUs (AMD EPYC, Intel Xeon).", "r²SCAN saddle search and single point, in our DFT code, 3 runs (170 atoms): 275 to 292 s each on 8 vCPUs (AMD EPYC).", "single points in HSE06, DD-PBE0, HISS, with the search for lower states, in our DFT code, 3 runs (170 atoms): 40 to 52 s each on one H200.", "HSE06 saddle search and single point, in our DFT code (170 atoms): 31 s on one H100.", "r²SCAN relaxation and single point, in our DFT code, 3 runs (170 atoms): 216 to 265 s each on 8 vCPUs (AMD EPYC).", "single points in HSE06, DD-PBE0, HISS, with the search for lower states, in our DFT code, 3 runs (170 atoms): 43 to 48 s each on one H100.", "HSE06 relaxation and single point, in our DFT code (170 atoms): 24 s on one H100.", "the whole cell's rough r²SCAN force constants, by finite differences, in our DFT code, 3 runs (170 atoms): 196 to 255 s each on one H200.", "HSE06 saddle search and single point, in our DFT code, 2 runs (170 atoms): 25 to 27 s each on one H200.", "HSE06 relaxation and single point, in our DFT code, 2 runs (170 atoms): 24 to 28 s each on one H200.", "the whole cell's rough r²SCAN force constants, by finite differences, in our DFT code, 2 runs (170 atoms): 220 to 222 s each on one H100.", "single points in r²SCAN, HSE06, DD-PBE0, HISS, with the search for lower states, in our DFT code, 2 runs (170 atoms): 40 to 48 s each on one H100."]}